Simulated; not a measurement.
{"formula": "Y3Bi2Se", "space_group": "Immm", "property": "plasma frequency and Fermi velocity", "method": {"name": "r²SCAN+rVV10", "program": "The DFT code and BoltzTraP2 26.3.1", "known_error": "In our tests on 28 metals, its plasma frequencies missed the measured ones by 13% in the median and were mostly too high, most of all in the magnets Fe and FeSn, at 1.7 and 2.6 times the measured."}, "notes": ["BoltzTraP2 interpolated the bands from 484 irreducible k-points. The sums over the Fermi surface are at 300 K, without spin–orbit coupling. The plasma frequency is Drude's, unscreened. All electrons are taken to have one mean free path λ, which isn't calculated. Correlations that make electrons heavier are left out."], "values": {"plasma_frequency_eV": 3.6, "rms_fermi_velocity_1e5_m_per_s": 6.66, "resistivity_times_mean_free_path_1e-16_ohm_m2": 26.1, "lowest_plasma_frequency_eV": 3.43, "highest_plasma_frequency_eV": 3.81, "resistivity_times_mean_free_path_along_best_axis_1e-16_ohm_m2": 24.7, "resistivity_times_mean_free_path_along_worst_axis_1e-16_ohm_m2": 27.2}, "structure": {"cell": {"a": 4.322, "b": 6.14, "c": 12.958}, "sites": [["Y", "2a", 0, 0, 0], ["Y", "4i", 0, 0, 0.3431], ["Bi", "4j", 0.5, 0, 0.17], ["Se", "2d", 0.5, 0, 0.5]], "relaxed_in": "r²SCAN+rVV10", "starting_structure": "a guess, made by putting other elements into a known structure and scaling its cell"}, "ground_state": {"method": "r²SCAN+rVV10", "program": "dft", "energy_above_hull_meV_per_atom": 19, "magnetic_order": "none"}, "notes_on_the_results": {"notes": ["The plasma frequency is 3.81 eV along b, 3.56 along a and 3.43 along c, with a root mean square of 3.60. On their own k-mesh, these sums have 0.32 states per eV and atom at the Fermi level.", "The resistivity times λ is 24.7 × 10⁻¹⁶ Ω m² along b, 26.6 along a and 27.2 along c, with a harmonic mean of 26.1."]}, "run_times": {"this_property": ["r²SCAN+rVV10 single point with band energies (6 atoms, 243 k-points, bands at 77 k-points): 15 s on 4 vCPUs (Intel Xeon).", "r²SCAN+rVV10 single point with band energies, 4 runs (6 atoms, 243 k-points): from 5 s (bands at 192 k-points) to 13 s (bands at 320 k-points) on 16 vCPUs, summing to 38 s.", "BoltzTraP2, band interpolation and Boltzmann transport, 3 runs (6 atoms, 4 bands): from 4 s (77 irreducible k-points) to 4 s (484 irreducible k-points) on 4 vCPUs (AMD EPYC), summing to 12 s.", "Together these used 12 vCPU-minutes."]}}